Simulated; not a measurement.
{"material": "P4₂/mnm SnO₂(100) on Cmc2₁ ZrGeTe₄(010)", "family": "junctions of semiconductors and insulators", "design": {"substrate": "ZrGeTe4", "film": "SnO2", "fit": 1}, "method": "One abrupt interface between two stoichiometric slabs in vacuum, at 0 K, with the film strained to the substrate. Indices are on the axes of each space group's standard setting. Each crystal was relaxed beforehand in r²SCAN+rVV10 in VASP. The learned potential PET-MAD ranked its faces and endings, and with D3 chose the arrangement, and but for magnetic metals and some other magnets set the film's thinning and inner displacements and each slab's far face, which DFT holds as they are. r²SCAN+rVV10 in our DFT code (PAW, 480 eV, dipole correction) relaxed up to 6 Å on each side of the interface, and the same atoms of each slab alone, for up to three pairs of endings. The values are those of the pair with the highest work of separation less the cost of its two cuts, which is the potential's less what the bare slabs gain in DFT. Band edges are those of the unstrained bulk crystals in HSE06, plus any spin–orbit shift from r²SCAN in VASP, lined up by the atoms' potentials in each slab's middle, and followed to the interface along any field there.", "check_against_measurements": {"summary": "The valence offsets were compared with published measurements on 103 pairs, whatever face was measured, and the conduction offsets on 40, many of them derived from measured gaps. They were 0.91 and 0.93 eV off (root mean square). Half of the valence offsets were within 0.38 eV, but 19 missed by over 1 eV, and the worst by 3.9 eV. Sorted afterwards, those with a face that is said to be made neutral by a partly filled plane, or with a warning of a field, did no better than predicting no change, and those with a gap of over 6 eV were about 1.2 eV off. The work and the dipole are unchecked. About a fifth of the library was added after this comparison: most of its magnets, ordered alloys and semimetals, every crystal of over 24 atoms, and those with Pr, Nd or a noble gas.", "properties": {"valence offset": {"bar": "missed, with a mean error in a change of 0.92 eV, against a bar of 0.35 and 1.76 for predicting no change", "least_change_taken_as_resolved": "0.95 eV"}, "conduction offset": {"bar": "missed, with a mean error in a change of 0.70 eV, against a bar of 0.35 and 1.42 for predicting no change", "least_change_taken_as_resolved": "0.95 eV"}}}, "known_limit": "Our DFT code often warns that a k-mesh, which is shifted off Γ, lacks the crystal's symmetry. For 107 bulk crystals with that warning, the HSE06 gaps were within 0.1 eV of VASP's. Its effect on the slabs is untested.", "warnings": ["Spin–orbit coupling may close or invert ZrGeTe₄'s gap, which these edges don't allow for, so they may be out by a few tenths of an eV.", "Nothing tests whether the two crystals would react, or whether this interface could be grown. Other faces, endings or oxygen contents can give very different values."], "caution": "Some of these results are doubtful; see the notes after them.", "substrate": {"formula": "ZrGeTe4", "space_group": "Cmc2_1", "lattice_lengths_A": [3.995, 16.255, 11.091], "face": "(010)", "cells_in_the_ending": 1, "outer_planes_before_relaxing": "Te, Te at 1.3 Å, Te at 1.7 Å, Zr at 2.2 Å", "hse06_gap_eV": 0.64, "r2scan_rvv10_gap_without_spin_orbit_coupling_eV": 0.45, "spin_orbit_coupling_included": true, "bare_ionisation_energy_eV": 4.75, "bare_electron_affinity_eV": 4.12}, "film": {"formula": "SnO2", "space_group": "P4_2/mnm", "lattice_lengths_A": [4.752, 4.752, 3.205], "face": "(100)", "cells_in_the_ending": 1, "outer_planes_before_relaxing": "O, Sn at 0.9 Å, O at 1.8 Å, O at 2.4 Å", "note": "The lattice lengths are the unstrained crystal's, and the bare levels the strained film's.", "hse06_gap_eV": 2.85, "r2scan_rvv10_gap_without_spin_orbit_coupling_eV": 1.75, "spin_orbit_coupling_included": true, "bare_ionisation_energy_eV": 9.12, "bare_electron_affinity_eV": 6.26}, "fit": "6 cells of SnO₂(100) on 2 of ZrGeTe₄(010), with [01-2] along [100], in 88.6 Å² and 216 atoms; the film is strained by +1.3% and −4.2% in the plane and +2.1% along its normal", "values": {"valence_offset_eV": -3.16, "conduction_offset_eV": -0.94, "work_of_separation_J_per_m2": 0.25, "shortest_distance_across_A": 2.69, "interface_dipole_eV": 1.21, "alignment": "a broken gap (type III), with the lower conduction edge in SnO₂ and the higher valence edge in ZrGeTe₄"}, "standard_errors": {"valence_offset_eV": 0.2, "conduction_offset_eV": 0.2, "interface_dipole_eV": 0.2}, "definitions": {"valence_offset_eV": "The film's valence edge less the substrate's.", "conduction_offset_eV": "The film's conduction edge less the substrate's.", "work_of_separation_J_per_m2": "The energy to part the interface into two relaxed slabs, with the film still strained.", "shortest_distance_across_A": "The shortest distance between an atom of the substrate and one of the film.", "interface_dipole_eV": "How far joining raises the film's levels against the substrate's, from where a common vacuum level puts them.", "standard_errors": "Rough allowances for tied endings, a field in a slab, charge in r²SCAN's bands or a semimetal's gap on the k-mesh. They aren't statistical, and leave out the method's own error."}, "search": ["the learned potential PET-MAD, with D3's dispersion, relaxed 32 placings, and has a work of separation of 0.30 J/m² for this one", "ZrGeTe₄ ends, before relaxing and in one cell of its face, in Te, Te at 1.3 Å, Te at 1.7 Å, Zr at 2.2 Å", "SnO₂ ends, before relaxing and in one cell of its face, in O, Sn at 0.9 Å, O at 1.8 Å, O at 2.4 Å"], "other_endings": [], "bonding": "shortest distance across 2.69 Å (O–Te, the film's atom first); contacts within 1.17 times their covalent radii and 0.7 Å of both atoms' shortest: Sn–Te 1.1 per nm² at 3.22 Å", "structure": {"cell_A": [[7.99, 0.0, 0.0], [0.0, 11.091, 0.0], [0.0, 0.0, 60.48]], "symbols": "Te Te Te Zr Te Ge Ge Te Zr Te Te Te Te Te Te Zr Te Ge Ge Te Zr Te Te Te Te Te Te Zr Te Ge Ge Te Zr Te Te Te Te Te Te Zr Te Ge Ge Te Zr Te Te Te Te Te Te Zr Te Ge Ge Te Zr Te Te Te Te Te Te Zr Te Ge Ge Te Zr Te Te Te O Sn O O Sn O O Sn O O Sn O O Sn O O Sn O O Sn O O Sn O O Sn O O Sn O O Sn O O Sn O O Sn O O Sn O O Sn O O Sn O O Sn O O Sn O O Sn O O Sn O O Sn O O Sn O O Sn O O Sn O O Sn O O Sn O O Sn O O Sn O O Sn O O Sn O O Sn O O Sn O O Sn O O Sn O O Sn O O Sn O O Sn O O Sn O O Sn O O Sn O O Sn O O Sn O O Sn O O Sn O O Sn O O Sn O O Sn O O Sn O", "substrate_atoms": 72, "positions_from_the_learned_potential_A": [[4.0, 10.73, 7.86], [4.0, 2.08, 9.09], [1.99, 8.04, 9.45], [2.0, 0.02, 9.98], [2.0, 4.7, 11.1], [3.99, 7.69, 11.21], [2.0, 2.13, 11.9], [4.0, 10.26, 12.01], [4.0, 5.55, 13.12], [4.0, 2.52, 13.64], [2.0, 7.61, 13.97], [2.0, 5.22, 15.3], [2.0, 10.76, 15.9], [2.0, 2.07, 17.23], [0.0, 8.07, 17.56], [4.0, 0.01, 18.08], [0.0, 4.7, 19.21], [2.0, 7.66, 19.31], [0.0, 2.12, 20.02], [2.0, 10.24, 20.11], [2.0, 5.55, 21.25], [2.0, 2.52, 21.77], [4.0, 7.61, 22.1], [4.0, 5.22, 23.43], [4.0, 10.76, 24.03], [4.0, 2.07, 25.36], [2.0, 8.07, 25.69], [2.0, 11.09, 26.19], [2.01, 4.68, 27.26], [4.0, 7.68, 27.44], [2.0, 2.12, 28.12], [4.01, 10.25, 28.22], [3.97, 5.53, 29.34], [3.96, 2.49, 29.91], [2.02, 7.65, 30.07], [1.92, 5.33, 31.5], [0.01, 10.73, 7.86], [0.0, 2.08, 9.09], [5.99, 8.04, 9.45], [5.99, 0.02, 9.98], [5.99, 4.7, 11.1], [7.99, 7.69, 11.21], [5.99, 2.13, 11.9], [0.0, 10.26, 12.01], [7.99, 5.55, 13.12], [7.99, 2.52, 13.64], [5.99, 7.61, 13.97], [5.99, 5.22, 15.3], [5.99, 10.76, 15.9], [5.99, 2.07, 17.23], [4.0, 8.07, 17.56], [7.99, 0.01, 18.08], [4.0, 4.7, 19.21], [5.99, 7.66, 19.31], [4.0, 2.12, 20.02], [5.99, 10.24, 20.11], [5.99, 5.55, 21.25], [5.99, 2.52, 21.77], [7.99, 7.61, 22.1], [7.99, 5.22, 23.43], [7.99, 10.76, 24.03], [7.99, 2.07, 25.36], [5.99, 8.07, 25.69], [5.99, 0.0, 26.19], [5.97, 4.68, 27.28], [7.99, 7.7, 27.43], [5.98, 2.13, 28.15], [7.98, 10.26, 28.22], [0.03, 5.54, 29.28], [0.01, 2.49, 29.89], [5.99, 7.52, 30.27], [6.05, 5.01, 31.34], [6.86, 10.11, 52.62], [0.55, 10.53, 51.6], [7.84, 8.72, 50.75], [7.8, 0.45, 50.02], [5.92, 0.31, 49.15], [1.39, 9.38, 48.24], [6.72, 10.3, 47.64], [0.59, 10.48, 46.73], [7.75, 8.86, 45.77], [7.74, 0.54, 45.26], [5.91, 0.32, 44.3], [1.41, 9.34, 43.35], [6.74, 10.27, 42.83], [0.59, 10.48, 41.88], [7.75, 8.86, 40.92], [7.74, 0.54, 40.41], [5.91, 0.32, 39.45], [1.4, 9.37, 38.52], [6.72, 10.31, 37.92], [0.59, 10.48, 37.03], [7.8, 8.78, 36.14], [7.83, 0.39, 35.41], [5.88, 0.36, 34.56], [1.59, 9.13, 33.49], [6.86, 4.56, 52.62], [0.55, 4.99, 51.6], [7.84, 3.18, 50.75], [7.8, 6.0, 50.02], [5.92, 5.86, 49.15], [1.39, 3.84, 48.24], [6.72, 4.76, 47.64], [0.59, 4.94, 46.73], [7.75, 3.31, 45.77], [7.74, 6.09, 45.26], [5.91, 5.86, 44.3], [1.41, 3.8, 43.35], [6.74, 4.72, 42.83], [0.59, 4.94, 41.88], [7.75, 3.31, 40.92], [7.74, 6.09, 40.41], [5.91, 5.86, 39.45], [1.39, 3.82, 38.53], [6.71, 4.76, 37.91], [0.58, 4.94, 37.04], [7.8, 3.24, 36.12], [7.86, 5.94, 35.41], [5.89, 5.92, 34.6], [1.61, 3.55, 33.47], [1.53, 0.87, 52.62], [3.22, 1.29, 51.6], [2.52, 10.57, 50.75], [2.48, 2.3, 50.02], [0.59, 2.16, 49.15], [4.06, 0.14, 48.24], [1.39, 1.06, 47.64], [3.25, 1.24, 46.73], [2.42, 10.71, 45.77], [2.42, 2.39, 45.26], [0.58, 2.17, 44.3], [4.08, 0.1, 43.35], [1.41, 1.02, 42.83], [3.25, 1.24, 41.88], [2.42, 10.71, 40.92], [2.42, 2.39, 40.41], [0.58, 2.17, 39.45], [4.06, 0.13, 38.52], [1.39, 1.06, 37.92], [3.25, 1.23, 37.04], [2.46, 10.64, 36.11], [2.5, 2.26, 35.44], [0.55, 2.19, 34.58], [4.23, 10.99, 33.49], [1.53, 6.41, 52.62], [3.22, 6.84, 51.6], [2.52, 5.02, 50.75], [2.48, 7.85, 50.02], [0.59, 7.71, 49.15], [4.06, 5.68, 48.24], [1.39, 6.6, 47.64], [3.25, 6.79, 46.73], [2.42, 5.16, 45.77], [2.42, 7.93, 45.26], [0.58, 7.71, 44.3], [4.08, 5.64, 43.35], [1.41, 6.57, 42.83], [3.25, 6.79, 41.88], [2.42, 5.16, 40.92], [2.42, 7.93, 40.41], [0.58, 7.71, 39.45], [4.06, 5.67, 38.53], [1.39, 6.61, 37.93], [3.25, 6.79, 37.05], [2.46, 5.08, 36.17], [2.52, 7.81, 35.45], [0.58, 7.76, 34.58], [4.13, 5.54, 33.63], [4.2, 2.71, 52.62], [5.88, 3.14, 51.6], [5.18, 1.33, 50.75], [5.14, 4.15, 50.02], [3.25, 4.01, 49.15], [6.72, 1.99, 48.24], [4.06, 2.91, 47.64], [5.91, 3.09, 46.73], [5.08, 1.47, 45.77], [5.08, 4.24, 45.26], [3.25, 4.02, 44.3], [6.74, 1.95, 43.35], [4.08, 2.87, 42.83], [5.91, 3.09, 41.88], [5.08, 1.47, 40.92], [5.08, 4.24, 40.41], [3.25, 4.02, 39.45], [6.73, 1.98, 38.52], [4.05, 2.92, 37.91], [5.92, 3.08, 37.02], [5.12, 1.39, 36.11], [5.2, 4.08, 35.4], [3.23, 4.05, 34.64], [6.88, 1.77, 33.49], [4.2, 8.26, 52.62], [5.88, 8.68, 51.6], [5.18, 6.87, 50.75], [5.14, 9.69, 50.02], [3.25, 9.55, 49.15], [6.72, 7.53, 48.24], [4.06, 8.45, 47.64], [5.91, 8.64, 46.73], [5.08, 7.01, 45.77], [5.08, 9.78, 45.26], [3.25, 9.56, 44.3], [6.74, 7.49, 43.35], [4.08, 8.42, 42.83], [5.91, 8.64, 41.88], [5.08, 7.01, 40.92], [5.08, 9.78, 40.41], [3.25, 9.56, 39.45], [6.73, 7.52, 38.52], [4.06, 8.47, 37.93], [5.92, 8.64, 37.04], [5.14, 6.93, 36.16], [5.18, 9.65, 35.43], [3.23, 9.61, 34.57], [6.87, 7.35, 33.55]], "relaxed_positions_A": [[4.0, 10.73, 7.86], [4.0, 2.08, 9.09], [1.99, 8.04, 9.45], [2.0, 0.02, 9.98], [2.0, 4.7, 11.1], [3.99, 7.69, 11.21], [2.0, 2.13, 11.9], [4.0, 10.26, 12.01], [4.0, 5.55, 13.12], [4.0, 2.52, 13.64], [2.0, 7.61, 13.97], [2.0, 5.22, 15.3], [2.0, 10.76, 15.9], [2.0, 2.07, 17.23], [0.0, 8.07, 17.56], [4.0, 0.01, 18.08], [0.0, 4.7, 19.21], [2.0, 7.66, 19.31], [0.0, 2.12, 20.02], [2.0, 10.24, 20.11], [2.0, 5.55, 21.25], [2.0, 2.52, 21.77], [4.0, 7.61, 22.1], [4.0, 5.22, 23.43], [4.0, 10.76, 24.03], [4.0, 2.07, 25.36], [2.0, 8.07, 25.69], [2.0, 11.1, 26.21], [2.0, 4.68, 27.32], [4.0, 7.67, 27.45], [2.0, 2.12, 28.16], [4.0, 10.24, 28.24], [3.96, 5.55, 29.37], [3.96, 2.5, 29.95], [2.01, 7.69, 30.1], [1.9, 5.39, 31.56], [0.01, 10.73, 7.86], [0.0, 2.08, 9.09], [5.99, 8.04, 9.45], [5.99, 0.02, 9.98], [5.99, 4.7, 11.1], [7.99, 7.69, 11.21], [5.99, 2.13, 11.9], [0.0, 10.26, 12.01], [7.99, 5.55, 13.12], [7.99, 2.52, 13.64], [5.99, 7.61, 13.97], [5.99, 5.22, 15.3], [5.99, 10.76, 15.9], [5.99, 2.07, 17.23], [4.0, 8.07, 17.56], [7.99, 0.01, 18.08], [4.0, 4.7, 19.21], [5.99, 7.66, 19.31], [4.0, 2.12, 20.02], [5.99, 10.24, 20.11], [5.99, 5.55, 21.25], [5.99, 2.52, 21.77], [7.99, 7.61, 22.1], [7.99, 5.22, 23.43], [7.99, 10.76, 24.03], [7.99, 2.07, 25.36], [5.99, 8.07, 25.69], [5.99, 0.01, 26.21], [5.97, 4.68, 27.35], [7.98, 7.69, 27.44], [5.98, 2.12, 28.2], [7.98, 10.25, 28.24], [0.01, 5.57, 29.32], [0.02, 2.5, 29.94], [5.98, 7.55, 30.3], [6.05, 5.05, 31.44], [6.87, 10.1, 52.61], [0.56, 10.52, 51.59], [7.86, 8.71, 50.73], [7.81, 0.44, 50.0], [5.93, 0.3, 49.13], [1.4, 9.37, 48.22], [6.73, 10.29, 47.62], [0.6, 10.47, 46.71], [7.76, 8.85, 45.75], [7.76, 0.53, 45.24], [5.92, 0.31, 44.28], [1.42, 9.33, 43.33], [6.75, 10.25, 42.81], [0.6, 10.47, 41.86], [7.76, 8.85, 40.9], [7.76, 0.53, 40.39], [5.92, 0.31, 39.43], [1.4, 9.37, 38.53], [6.73, 10.3, 37.92], [0.6, 10.46, 37.02], [7.83, 8.75, 36.15], [7.84, 0.38, 35.41], [5.88, 0.34, 34.55], [1.56, 9.18, 33.52], [6.87, 4.55, 52.61], [0.56, 4.97, 51.59], [7.86, 3.16, 50.73], [7.81, 5.98, 50.0], [5.93, 5.84, 49.13], [1.4, 3.82, 48.22], [6.73, 4.74, 47.62], [0.6, 4.93, 46.71], [7.76, 3.3, 45.75], [7.76, 6.07, 45.24], [5.92, 5.85, 44.28], [1.42, 3.78, 43.33], [6.75, 4.71, 42.81], [0.6, 4.93, 41.86], [7.76, 3.3, 40.9], [7.76, 6.07, 40.39], [5.92, 5.85, 39.43], [1.4, 3.82, 38.52], [6.72, 4.75, 37.91], [0.59, 4.93, 37.01], [7.82, 3.21, 36.12], [7.88, 5.92, 35.37], [5.89, 5.93, 34.54], [1.59, 3.54, 33.49], [1.54, 0.85, 52.61], [3.23, 1.28, 51.59], [2.53, 10.56, 50.73], [2.49, 2.29, 50.0], [0.6, 2.15, 49.13], [4.07, 0.13, 48.22], [1.4, 1.05, 47.62], [3.26, 1.23, 46.71], [2.43, 10.69, 45.75], [2.43, 2.38, 45.24], [0.6, 2.15, 44.28], [4.09, 0.09, 43.33], [1.42, 1.01, 42.81], [3.26, 1.23, 41.86], [2.43, 10.69, 40.9], [2.43, 2.38, 40.39], [0.6, 2.15, 39.43], [4.07, 0.12, 38.52], [1.4, 1.05, 37.92], [3.26, 1.22, 37.02], [2.48, 10.62, 36.13], [2.51, 2.24, 35.44], [0.55, 2.17, 34.55], [4.2, 11.01, 33.51], [1.54, 6.4, 52.61], [3.23, 6.82, 51.59], [2.53, 5.01, 50.73], [2.49, 7.83, 50.0], [0.6, 7.69, 49.13], [4.07, 5.67, 48.22], [1.4, 6.59, 47.62], [3.26, 6.77, 46.71], [2.43, 5.15, 45.75], [2.43, 7.92, 45.24], [0.6, 7.7, 44.28], [4.09, 5.63, 43.33], [1.42, 6.56, 42.81], [3.26, 6.77, 41.86], [2.43, 5.15, 40.9], [2.43, 7.92, 40.39], [0.6, 7.7, 39.43], [4.06, 5.67, 38.53], [1.4, 6.6, 37.92], [3.27, 6.77, 37.02], [2.48, 5.05, 36.18], [2.53, 7.8, 35.44], [0.58, 7.76, 34.56], [4.05, 5.62, 33.73], [4.21, 2.7, 52.61], [5.89, 3.13, 51.59], [5.19, 1.31, 50.73], [5.15, 4.14, 50.0], [3.27, 4.0, 49.13], [6.73, 1.97, 48.22], [4.07, 2.89, 47.62], [5.92, 3.08, 46.71], [5.09, 1.45, 45.75], [5.09, 4.22, 45.24], [3.26, 4.0, 44.28], [6.75, 1.93, 43.33], [4.09, 2.86, 42.81], [5.92, 3.08, 41.86], [5.09, 1.45, 40.9], [5.09, 4.22, 40.39], [3.26, 4.0, 39.43], [6.73, 1.97, 38.51], [4.07, 2.91, 37.91], [5.93, 3.07, 37.0], [5.14, 1.36, 36.13], [5.21, 4.06, 35.37], [3.22, 4.04, 34.63], [6.85, 1.78, 33.52], [4.21, 8.25, 52.61], [5.89, 8.67, 51.59], [5.19, 6.86, 50.73], [5.15, 9.68, 50.0], [3.27, 9.54, 49.13], [6.73, 7.52, 48.22], [4.07, 8.44, 47.62], [5.92, 8.62, 46.71], [5.09, 7.0, 45.75], [5.09, 9.77, 45.24], [3.26, 9.55, 44.28], [6.75, 7.48, 43.33], [4.09, 8.4, 42.81], [5.92, 8.62, 41.86], [5.09, 7.0, 40.9], [5.09, 9.77, 40.39], [3.26, 9.55, 39.43], [6.73, 7.52, 38.53], [4.07, 8.45, 37.92], [5.93, 8.61, 37.01], [5.17, 6.89, 36.16], [5.18, 9.64, 35.42], [3.23, 9.6, 34.56], [6.82, 7.47, 33.62]], "largest_force_eV_per_A": 0.025}, "notes_on_the_results": {"warnings": ["In r²SCAN's narrower gaps the two crystals' bands overlap, so charge that passes between them may make the offsets too small."]}, "run_times": ["structure search with the learned potential PET-MAD and D3 (216 atoms): 728 s on 16 vCPUs (AMD EPYC).", "r²SCAN+rVV10 potentials and edges of a bulk crystal in our DFT code, 2 runs (6 to 12 atoms): 6 to 12 s each on 16 vCPUs (AMD EPYC, Intel Xeon).", "HSE06 band edges of a bulk crystal in our DFT code, 2 runs (6 to 12 atoms): 5 to 29 s each on 16 vCPUs (AMD EPYC).", "r²SCAN+rVV10 relaxation of a slab in our DFT code, 3 runs (72 to 216 atoms): 77 to 600 s each on 16 vCPUs (AMD EPYC, Intel Xeon).", "r²SCAN+rVV10 single point of a slab in our DFT code, 3 runs (72 to 216 atoms): 54 to 485 s each on 16 vCPUs (AMD EPYC, Intel Xeon)."]}